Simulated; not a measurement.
{"formula": "Fr2CuH3", "space_group": "C2/c", "property": "band gap", "method": {"name": "HSE06, without phonons or spin–orbit coupling, but for the values that name the coupling", "program": "dft", "known_error": "In our tests on 80 compounds of Cu or Ag, HSE06 missed the measured gap by 0.35 eV on average, and was usually too narrow."}, "notes": ["The change that spin–orbit coupling makes to the gap is from HSE06 made self-consistent with it.", "Coordinates of k are in the reciprocal axes of the conventional cell.", "The remaining notes are on the crystal's structure and ground state.", "Nearly all the compounds of Fr from which the hull is built are copies of like elements' compounds, so a missing competing phase is likelier than usual."], "structure": {"cell": {"a": 10.769, "b": 7.522, "c": 8.895, "beta": 121.28}, "sites": [["Fr", "8f", 0.1585, 0.1958, 0.1757], ["Cu", "4e", 0, 0.5901, 0.25], ["H", "4e", 0, 0.8052, 0.25], ["H", "8f", 0.1247, 0.4822, 0.4163]], "relaxed_in": "r²SCAN", "starting_structure": "a guess, made by putting other elements into another crystal's structure, with its cell estimated from like compounds, by learned potentials and a fit to DFT's volumes"}, "values": {"band_gap_eV": 2.22, "gap_type": "indirect", "valence_top_at": "Γ", "conduction_bottom_at": "zone-boundary point k = (1, 0, 0)", "least_direct_gap_eV": 2.49, "least_direct_gap_at": "zone-boundary point k = (1, 0, 0)", "band_gap_with_spin_orbit_eV": 2.18, "least_direct_gap_with_spin_orbit_eV": 2.46}, "ground_state": {"method": "r²SCAN", "program": "dft", "energy_above_hull_meV_per_atom": 0, "band_gap_eV": 1.45, "band_gap_with_spin_orbit_eV": 1.42, "magnetic_order": "none"}, "run_times": {"this_property": ["HSE06 single point with band energies (12 atoms, 48 k-points, bands at 4 k-points): 17 s on 32 vCPUs (Intel Xeon).", "HSE06 single point with band energies (12 atoms, 16 k-points, bands at 1 k-point): 11 s on 16 vCPUs (Intel Xeon).", "HSE06+SOC single point with band energies (12 atoms, 16 k-points, bands at 1 k-point): 7.3 min on 32 vCPUs (Intel Xeon).", "Together these used 4.1 vCPU-hours."]}}